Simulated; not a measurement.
{"material": "Pnma CuSbS₂(001) on R-3m Bi₂Se₃(0001)", "family": "junctions of semiconductors and insulators", "design": {"substrate": "Bi2Se3", "film": "CuSbS2", "fit": 1}, "method": "One abrupt interface between two stoichiometric slabs in vacuum, at 0 K, with the film strained to the substrate. Indices are on the axes of each space group's standard setting. Each crystal was relaxed beforehand in r²SCAN+rVV10 in VASP. The learned potential PET-MAD ranked its faces and endings, and with D3 chose the arrangement, and but for magnetic metals and some other magnets set the film's thinning and inner displacements and each slab's far face, which DFT holds as they are. r²SCAN+rVV10 in our DFT code (PAW, 480 eV, dipole correction) relaxed up to 6 Å on each side of the interface, and the same atoms of each slab alone, for up to three pairs of endings. The values are those of the pair with the highest work of separation less the cost of its two cuts, which is the potential's less what the bare slabs gain in DFT. Band edges are those of the unstrained bulk crystals in HSE06, plus any spin–orbit shift, lined up by the atoms' potentials in each slab's middle, and followed to the interface along any field there. The spin–orbit shifts of Bi₂Se₃ are HSE06's own, on that build. They're how far the whole zone's edges move, against the mean potential, when the coupling is turned on. The spin–orbit shifts of CuSbS₂ are from r²SCAN in VASP. For CuSbS₂, VASP's first run ended with a residual of over 0.02 in its density, so the shifts are a second's, which left the kinetic energy's density unmixed.", "check_against_measurements": {"summary": "The valence offsets were compared with published measurements on 103 pairs, whatever face was measured, and the conduction offsets on 40, many of them derived from measured gaps. They were 0.91 and 0.93 eV off (root mean square). Half of the valence offsets were within 0.38 eV, but 19 missed by over 1 eV, and the worst by 3.9 eV. Sorted afterwards, those with a face that is said to be made neutral by a partly filled plane, or with a warning of a field, did no better than predicting no change, and those with a gap of over 6 eV were about 1.2 eV off. The work and the dipole are unchecked. About a fifth of the library was added after this comparison: most of its magnets, ordered alloys and semimetals, every crystal of over 24 atoms, and those with Pr, Nd or a noble gas.", "properties": {"valence offset": {"bar": "missed, with a mean error in a change of 0.92 eV, against a bar of 0.35 and 1.76 for predicting no change", "least_change_taken_as_resolved": "0.95 eV"}, "conduction offset": {"bar": "missed, with a mean error in a change of 0.70 eV, against a bar of 0.35 and 1.42 for predicting no change", "least_change_taken_as_resolved": "0.95 eV"}}}, "known_limit": "Our DFT code often warns that a k-mesh, which is shifted off Γ, lacks the crystal's symmetry. For 107 bulk crystals with that warning, the HSE06 gaps were within 0.1 eV of VASP's. Its effect on the slabs is untested.", "warnings": ["Nothing tests how far the two crystals would react in time, or whether this interface could be grown. Other faces, endings or oxygen contents can give very different values."], "caution": "Some of these results are doubtful; see the notes after them.", "substrate": {"formula": "Bi2Se3", "space_group": "R-3m", "lattice_lengths_A": [4.148, 4.148, 29.205], "face": "(0001)", "cells_in_the_ending": 1, "outer_planes_before_relaxing": "Se, Bi at 1.6 Å", "on_the_relaxed_bare_face": "each element's outermost atom lies at a depth of 0.0 Å for Se and 1.5 Å for Bi", "hse06_gap_eV": null, "r2scan_rvv10_gap_without_spin_orbit_coupling_eV": 0.57, "spin_orbit_coupling_included": true, "bare_ionisation_energy_eV": null, "bare_electron_affinity_eV": null}, "film": {"formula": "CuSbS2", "space_group": "Pnma", "lattice_lengths_A": [6.042, 3.769, 14.415], "face": "(001)", "cells_in_the_ending": 1, "outer_planes_before_relaxing": "Sb, S at 0.5 Å, CuS at 1.6 Å", "on_the_relaxed_bare_face": "each element's outermost atom lies at a depth of 0.0 Å for Sb, 0.3 Å for S and 1.5 Å for Cu", "note": "The lattice lengths are the unstrained crystal's, and the bare levels the strained film's.", "hse06_gap_eV": 1.6, "r2scan_rvv10_gap_without_spin_orbit_coupling_eV": 1.0, "spin_orbit_coupling_included": true, "bare_ionisation_energy_eV": 5.18, "bare_electron_affinity_eV": 3.58}, "fit": "2 cells of CuSbS₂(001) on 3 of Bi₂Se₃(0001), with [110] along [10-10], in 44.7 Å² and 109 atoms; the film is strained by +3.0% and −4.7% in the plane and +1.9% along its normal", "values": {"valence_offset_eV": null, "conduction_offset_eV": null, "work_of_separation_J_per_m2": 0.33, "shortest_distance_across_A": 3.38, "interface_dipole_eV": -0.37, "alignment": null}, "standard_errors": {"valence_offset_eV": null, "conduction_offset_eV": null, "interface_dipole_eV": 0.2}, "definitions": {"valence_offset_eV": "The film's valence edge less the substrate's.", "conduction_offset_eV": "The film's conduction edge less the substrate's.", "work_of_separation_J_per_m2": "The energy to part the interface into two relaxed slabs, with the film still strained.", "shortest_distance_across_A": "The shortest distance between an atom of the substrate and one of the film.", "interface_dipole_eV": "How far joining raises the film's levels against the substrate's, from where a common vacuum level puts them.", "standard_errors": "Rough allowances for tied endings, a field in a slab, charge in r²SCAN's bands or a semimetal's gap on the k-mesh. They aren't statistical, and leave out the method's own error."}, "search": ["the learned potential PET-MAD, with D3's dispersion, relaxed 32 placings of 2 pairs of endings, and has a work of separation of 0.39 J/m² for this one", "Bi₂Se₃ ends, before relaxing and in one cell of its face, in Se, Bi at 1.6 Å", "CuSbS₂ ends, before relaxing and in one cell of its face, in Sb, S at 0.5 Å, CuS at 1.6 Å"], "other_endings": null, "bonding": "shortest distance across 3.38 Å (Sb–Se, the film's atom first); contacts within 1.17 times their covalent radii and 0.7 Å of both atoms' shortest: none", "structure": {"cell_A": [[0.0, 7.184, 0.0], [-6.221, -3.592, 0.0], [0.0, 0.0, 71.68]], "symbols": "Se Bi Se Bi Se Se Bi Se Bi Se Se Bi Se Bi Se Se Bi Se Bi Se Se Bi Se Bi Se Se Bi Se Bi Se Se Bi Se Bi Se Se Bi Se Bi Se Se Bi Se Bi Se Sb S Cu S S Cu S Sb Sb S Cu S S Cu S Sb Sb S Cu S S Cu S Sb Sb S Cu S S Cu S Sb Sb S Cu S S Cu S Sb Sb S Cu S S Cu S Sb Sb S Cu S S Cu S Sb Sb S Cu S S Cu S Sb", "substrate_atoms": 45, "positions_from_the_learned_potential_A": [[-2.07, 3.6, 7.62], [-2.07, 1.2, 9.16], [-4.14, 2.4, 11.1], [-4.15, 0.0, 13.02], [-2.07, 1.2, 14.58], [-4.15, 2.39, 17.32], [-4.15, 0.0, 18.88], [-2.07, 1.2, 20.82], [-4.15, 2.39, 22.75], [-4.15, 0.0, 24.31], [-2.07, 1.2, 27.06], [-4.15, 2.39, 28.62], [-4.14, 0.0, 30.56], [-2.1, 1.23, 32.47], [-4.16, 2.39, 34.04], [-4.14, 0.01, 7.62], [-4.14, -2.39, 9.16], [-6.22, -1.19, 11.1], [-0.0, 0.0, 13.02], [-4.15, -2.39, 14.58], [-0.0, 2.39, 17.32], [-0.0, 0.0, 18.88], [-4.15, -2.39, 20.82], [-0.0, 2.39, 22.75], [-6.22, -3.59, 24.31], [-4.15, -2.39, 27.06], [-0.0, 2.39, 28.62], [-0.01, 0.01, 30.55], [-4.2, -2.41, 32.47], [-0.0, 2.42, 34.02], [-6.21, -3.59, 7.62], [-6.22, 1.2, 9.16], [-2.07, -1.19, 11.1], [-2.07, 3.59, 13.02], [-6.22, 1.2, 14.58], [-2.07, -1.2, 17.32], [-2.07, 3.59, 18.88], [-0.0, 4.79, 20.82], [-2.07, -1.2, 22.75], [-2.07, 3.59, 24.31], [-0.0, 4.79, 27.06], [-2.07, -1.2, 28.62], [-2.08, 3.57, 30.56], [-6.21, 1.18, 32.44], [-2.09, 5.96, 34.0], [-3.67, 3.27, 64.06], [-5.62, -0.09, 63.7], [-3.66, -0.29, 62.56], [-2.53, 1.68, 62.42], [-4.08, -0.99, 60.42], [-2.09, 2.41, 60.33], [-4.07, 2.58, 59.2], [-5.3, 0.5, 58.73], [-2.01, 2.49, 56.83], [-3.24, 0.41, 56.36], [-5.21, 0.58, 55.21], [-3.24, 3.98, 55.13], [-4.79, 1.28, 53.09], [-3.66, 3.27, 53.01], [-1.68, 3.1, 51.86], [-3.56, -0.21, 51.38], [-3.74, 3.19, 49.49], [-5.63, -0.11, 49.02], [-3.65, -0.29, 47.86], [-2.52, 1.7, 47.78], [-4.08, -0.99, 45.74], [-2.09, 2.41, 45.66], [-4.07, 2.58, 44.51], [-5.3, 0.5, 44.04], [-2.01, 2.49, 42.14], [-3.24, 0.41, 41.67], [-5.23, 0.55, 40.56], [-3.23, 3.99, 40.46], [-4.78, 1.32, 38.49], [-3.64, 3.28, 38.32], [-1.7, 3.09, 37.18], [-3.67, -0.25, 36.8], [-0.56, 1.48, 64.06], [-2.51, 5.3, 63.7], [-0.55, 5.1, 62.56], [-5.64, 3.47, 62.42], [-0.97, 4.4, 60.42], [-5.2, -2.98, 60.33], [-0.96, 0.78, 59.2], [-2.19, 5.89, 58.73], [-5.12, -2.9, 56.83], [-0.13, 5.79, 56.36], [-2.1, 5.96, 55.21], [-0.13, 2.19, 55.13], [-1.68, -0.51, 53.09], [-0.55, 1.47, 53.01], [-4.8, -2.29, 51.86], [-0.45, 5.18, 51.38], [-0.63, 1.4, 49.49], [-2.52, 5.28, 49.02], [-0.54, 5.1, 47.86], [-5.63, 3.49, 47.78], [-0.96, 4.39, 45.74], [-5.2, -2.98, 45.66], [-0.96, 0.78, 44.51], [-2.19, 5.89, 44.04], [-5.12, -2.9, 42.14], [-0.13, 5.79, 41.67], [-2.09, -1.2, 40.5], [-0.14, 2.16, 40.44], [-1.68, -0.47, 38.39], [-0.53, 1.5, 38.27], [-4.79, -2.32, 37.19], [-0.47, 5.1, 36.81]], "relaxed_positions_A": [[-2.07, 3.6, 7.62], [-2.07, 1.2, 9.16], [-4.14, 2.4, 11.1], [-4.15, 0.0, 13.02], [-2.07, 1.2, 14.58], [-4.15, 2.39, 17.32], [-4.15, 0.0, 18.88], [-2.07, 1.2, 20.82], [-4.15, 2.39, 22.75], [-4.15, 0.0, 24.31], [-2.07, 1.2, 27.06], [-4.15, 2.39, 28.62], [-4.14, 0.0, 30.56], [-2.09, 1.23, 32.48], [-4.16, 2.4, 34.04], [-4.14, 0.01, 7.62], [-4.14, -2.39, 9.16], [-6.22, -1.19, 11.1], [0.0, 0.0, 13.02], [-4.15, -2.39, 14.58], [0.0, 2.39, 17.32], [0.0, 0.0, 18.88], [-4.15, -2.39, 20.82], [0.0, 2.39, 22.75], [-6.22, -3.59, 24.31], [-4.15, -2.39, 27.06], [0.0, 2.39, 28.62], [-0.01, 0.01, 30.55], [-4.18, -2.4, 32.47], [0.0, 2.41, 34.03], [-6.21, -3.59, 7.62], [-6.22, 1.2, 9.16], [-2.07, -1.19, 11.1], [-2.07, 3.59, 13.02], [-6.22, 1.2, 14.58], [-2.07, -1.2, 17.32], [-2.07, 3.59, 18.88], [0.0, 4.79, 20.82], [-2.07, -1.2, 22.75], [-2.07, 3.59, 24.31], [0.0, 4.79, 27.06], [-2.07, -1.2, 28.62], [-2.08, 3.58, 30.55], [-6.2, 1.18, 32.44], [-2.08, 5.97, 34.0], [-3.68, 3.26, 64.07], [-5.63, -0.1, 63.72], [-3.67, -0.3, 62.58], [-2.53, 1.67, 62.44], [-4.09, -1.0, 60.44], [-2.1, 2.4, 60.35], [-4.07, 2.57, 59.22], [-5.31, 0.49, 58.75], [-2.02, 2.48, 56.85], [-3.24, 0.4, 56.38], [-5.22, 0.57, 55.23], [-3.24, 3.97, 55.15], [-4.8, 1.28, 53.11], [-3.67, 3.26, 53.03], [-1.69, 3.09, 51.88], [-3.57, -0.22, 51.4], [-3.75, 3.18, 49.5], [-5.63, -0.12, 49.03], [-3.66, -0.3, 47.88], [-2.53, 1.69, 47.8], [-4.08, -1.0, 45.76], [-2.1, 2.4, 45.68], [-4.07, 2.57, 44.53], [-5.31, 0.49, 44.06], [-2.02, 2.48, 42.16], [-3.24, 0.4, 41.69], [-5.24, 0.54, 40.57], [-3.23, 3.99, 40.48], [-4.78, 1.32, 38.51], [-3.64, 3.29, 38.36], [-1.72, 3.08, 37.18], [-3.68, -0.25, 36.83], [-0.57, 1.47, 64.07], [-2.52, 5.29, 63.72], [-0.56, 5.09, 62.58], [-5.64, 3.46, 62.44], [-0.98, 4.39, 60.44], [-5.21, -2.99, 60.35], [-0.96, 0.78, 59.22], [-2.2, 5.88, 58.75], [-5.13, -2.91, 56.85], [-0.13, 5.78, 56.38], [-2.11, 5.96, 55.23], [-0.13, 2.18, 55.15], [-1.69, -0.52, 53.11], [-0.56, 1.46, 53.03], [-4.8, -2.3, 51.88], [-0.46, 5.17, 51.4], [-0.64, 1.39, 49.5], [-2.52, 5.27, 49.03], [-0.55, 5.09, 47.88], [-5.64, 3.49, 47.8], [-0.97, 4.38, 45.76], [-5.21, -2.99, 45.68], [-0.96, 0.78, 44.53], [-2.2, 5.88, 44.06], [-5.13, -2.91, 42.16], [-0.13, 5.78, 41.69], [-2.1, -1.21, 40.5], [-0.14, 2.16, 40.46], [-1.67, -0.47, 38.39], [-0.53, 1.51, 38.3], [-4.79, -2.34, 37.19], [-0.47, 5.09, 36.84]], "largest_force_eV_per_A": 0.016}, "notes_on_the_results": {"warnings": ["Over the whole zone, and with spin–orbit coupling, HSE06 leaves Bi₂Se₃ next to no gap, so it has no band edges to line up.", "Alone, the slab of CuSbS₂ has states deep in its gap, as a face that isn't fully reconstructed does. Its bare levels, the dipole and the work may therefore be far from a real surface's, and so may the line-up where the crystals hardly bond."], "why_null": "Values of hse06_gap_eV, bare_ionisation_energy_eV, bare_electron_affinity_eV, valence_offset_eV, conduction_offset_eV, alignment and other_endings that aren't known to be sound are left out."}, "run_times": ["structure search with the learned potential PET-MAD and D3 (109 atoms): 223 s on 16 vCPUs (AMD EPYC).", "r²SCAN+rVV10 potentials and edges of a bulk crystal in our DFT code, 2 runs (5 to 16 atoms): 7 to 10 s each on 16 vCPUs (AMD EPYC, Intel Xeon).", "HSE06 band edges of a bulk crystal in our DFT code, 2 runs (5 to 16 atoms): 9 to 11 s each on 16 vCPUs (AMD EPYC).", "r²SCAN+rVV10 relaxation of a slab in our DFT code, 5 runs (45 to 109 atoms): 84 to 427 s each on 16 vCPUs (AMD EPYC).", "r²SCAN+rVV10 single point of a slab in our DFT code, 5 runs (45 to 109 atoms): 40 to 189 s each on 16 vCPUs (AMD EPYC, Intel Xeon).", "HSE06 band edges of Bi₂Se₃, at listed points and over the zone, in our DFT code (5 atoms): 15 s on 16 vCPUs (AMD EPYC).", "HSE06 band edges of Bi₂Se₃ over the zone, without and with spin–orbit coupling, each started from r²SCAN, in our DFT code (5 atoms): 351 s on 16 vCPUs (Intel Xeon).", "HSE06 band edges of CuSbS₂, at listed points and over the zone, in our DFT code (16 atoms): 25 s on 16 vCPUs (AMD EPYC)."]}